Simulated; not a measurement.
{"reaction": "MoH2Cp2 + SiH2Cl2 → MoH(SiHCl2)Cp2 + H2", "what": "Silylation in the gas: the SiHCl2 of SiH2Cl2 takes the place of H on Mo, and that leaves with its H.", "abbreviations": {"Cp": "cyclopentadienyl, C5H5"}, "about": "One reaction of two uncharged molecules in the gas. The first is a precursor for atomic layer or chemical vapour deposition, a fragment of one or the product of its earlier exchanges, and the other a co-reactant, etchant, by-product or radical that it may meet. Such reactions run where doses overlap, and are only analogues of those on a surface. The reaction was listed by rule, so the same pair may react faster in another way, and its molecules may never have been made. Each is taken as a monomer, though some, such as BH3 and many of Al's, dimerise. Formulas show which atoms are joined, and no multiple bonds.", "method": {"program": "PySCF 2.15.1, in Gaussian basis sets with density fitting. Elements beyond Kr have scalar-relativistic core potentials, and lighter ones no relativity.", "search": "The learned potential OrbMol-v2 searched each molecule's shapes, conformers and spins. It sought the path from random guesses with the bonds half made, and by drawing the free molecules together, and followed each saddle down on both sides. Isomers of one complex are taken to interconvert freely.", "structures": "The lowest few forms of each molecule and the lowest path's saddles were relaxed in ωB97X-D3(BJ), in def2-TZVP with def2-SVP on C and H. So were that path's intermediates, and the reactants' complex and the deepest one where the potential binds them by over 34 kJ/mol, in one whole spin. That functional also gave the harmonic vibrations (by finite differences), the dipoles, the Mayer bond orders and the Hirshfeld charges, whose free atoms are spherical, spin-restricted Hartree–Fock ones.", "energies": "Single points on those structures in def2-TZVPD, with no counterpoise correction. ωB97M-V is the main method, and each molecule has the spin that is lowest in it. Open shells are unrestricted, and so is a singlet saddle, pair's complex or molecule with a partly filled d shell, where ωB97X-D3(BJ) finds that lower. Those states were tested for stability only in that functional, from which the others start. The d⁰ molecules of Cr, Ru and Os were tested too, unless a doubt says otherwise, but are taken as open shells only where all four functionals prefer that by 8 kJ/mol or more, since exact exchange favours it. Other singlet molecules are restricted and untested. r²SCAN has no exact exchange, and usually puts barriers too low. Spin–orbit coupling is left out, but for the levels of free O, OH and halogen atoms, which are from separate first-order PBE0 runs in our DFT code.", "thermal_terms": "Ideal gases at 1 bar, of rigid rotors with unscaled harmonic vibrations, each in one conformer. The entropy of modes under about 100 cm⁻¹ is damped by Grimme's formula. All the methods share these terms.", "rates": "Transition-state theory from the free reactants over each saddle, with Eckart's tunnelling. That is in series with their meeting, as hard spheres 5 Å across, and with the products' parting, by detailed balance with such a meeting (or for a single product, with its falling apart at kT/h). They're forward rates, in the limit of high pressure, with any complex in a steady state. An error of 10 kJ/mol changes one eightfold at 300 °C. The shared entropies' error can be tenfold too, and isn't in the spread."}, "known_errors": ["Against measurements on small molecules, ωB97M-V missed three of our five marks. Its reaction enthalpies are off by 7 kJ/mol on average (8%) in 27 cases with no transition metal, which passed, and by 20 (24%) in 14 with one, which missed. Its 16 rates of abstraction are off threefold on average, which passed. Its 12 other rates are off twentyfold, and their changes between like cases by 106%, which missed. The worst are its only two of transition metals: Ti(NMe2)4 with NH3 is ten million times too slow, for no known reason, and Fe(CO)4 with H2, which changes spin, 20,000 times too fast. Its 20 activation energies are off by 7 kJ/mol (42%), which missed. In that order CCSD(T), which lacks that Ti case, is off by 6%, 16%, elevenfold, eightfold and 21%. Four more cases have no calculated rate. Nearly all the rates are of silanes and germanes, and none is of Mo, W, Ru, Rh or Ir, nor of an exchange between centres, a silylation, an addition to an oxo or a transfer of O.", "DFT refines only the potential's lowest saddle for a stage, unless that fails. "], "molecules": {"MoH2Cp2": {"spin": "singlet", "reacting_bonds": ["Mo–H 1.67 Å, order 0.84"], "charges_e": ["Mo +0.35"], "dipole_D": 1.38, "symmetry_number": 2}, "SiH2Cl2": {"spin": "singlet", "reacting_bonds": ["H–Si 1.47 Å, order 0.94"], "dipole_D": 1.23, "symmetry_number": 2}, "MoH(SiHCl2)Cp2": {"spin": "singlet", "reacting_bonds": ["Mo–Si 2.44 Å, order 0.91"], "charges_e": ["Mo +0.32"], "dipole_D": 5.96, "symmetry_number": 1}, "H2": {"spin": "singlet", "reacting_bonds": ["H–H 0.76 Å, order 1.00"], "dipole_D": 0.0, "symmetry_number": 2}}, "reaction_enthalpy_at_298_K_kJ_mol": {"ωB97M-V": -69.0, "PW6B95-D3(BJ)": -75.9, "PBE0-D3(BJ)": -72.0, "r²SCAN-D4": -60.5, "range": "15.4 kJ/mol, 22% of their mean size", "signs": "agree"}, "of_which_zero_point_kJ_mol": -11.3, "reaction_entropy_at_298_K_J_mol_K": -50.3, "ωB97M-V_reaction_free_energy_at_1_bar_kJ_mol": {"100 °C": -49.7, "200 °C": -44.4, "300 °C": -39.3, "400 °C": -34.4}, "run_times": ["search over shapes, conformers and spins, with the learned potential OrbMol-v2, 3 runs (2 to 23 atoms): 12 to 127 s each on 4 vCPUs (Intel Xeon).", "ωB97X-D3(BJ) relaxations and vibrations, and single points in four functionals, in PySCF (23 atoms): 2,501 s on 8 vCPUs (AMD EPYC).", "ωB97X-D3(BJ) relaxations and vibrations, and single points in four functionals, in PySCF, 2 runs (2 to 5 atoms): 8 to 66 s each on 4 vCPUs (AMD EPYC).", "search over shapes, conformers and spins, with the learned potential OrbMol-v2 (26 atoms): 194 s on 16 vCPUs (AMD EPYC).", "ωB97X-D3(BJ) relaxations and vibrations, and single points in four functionals, in PySCF (26 atoms): 5,115 s on 16 vCPUs (Intel Xeon).", "search for a reaction's path, with the learned potential OrbMol-v2, 2 runs (28 atoms): 2,823 to 2,833 s each on 16 vCPUs (AMD EPYC).", "ωB97X-D3(BJ) saddle search and vibrations, and single points in four functionals, in PySCF (28 atoms): 6,929 s on 16 vCPUs (AMD EPYC)."]}